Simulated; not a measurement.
{"material": "P2₁3 RhSi(110) on P4mm BaTiO₃(110)", "family": "metals on semiconductors and insulators", "design": {"substrate": "BaTiO3", "film": "RhSi", "fit": 1}, "method": "One abrupt interface between two stoichiometric slabs in vacuum, at 0 K, with the film strained to the substrate. Indices are on the axes of each space group's standard setting. Each crystal was relaxed beforehand in r²SCAN+rVV10 in VASP. The learned potential PET-MAD ranked its faces and endings, and with D3 chose the arrangement, and but for magnetic metals and some other magnets set the film's thinning and inner displacements and each slab's far face, which DFT holds as they are. r²SCAN+rVV10 in our DFT code (PAW, 480 eV, dipole correction) relaxed up to 6 Å on each side of the interface, and the same atoms of each slab alone, for up to three pairs of endings. The values are those of the pair with the highest work of separation less the cost of its two cuts, which is the potential's less what the bare slabs gain in DFT. Band edges are those of the unstrained bulk crystals in HSE06, plus any spin–orbit shift from r²SCAN in VASP, lined up by the atoms' potentials in each slab's middle, and followed to the interface along any field there.", "check_against_measurements": {"summary": "The barriers were compared with published measurements on 249 pairs, whatever face was measured and with a pair's two barriers related by its measured gap, and were 0.45 eV off for electrons and 0.53 for holes (root mean square), with the largest misses on wide gaps. Their differences between two substrates under one metal beat predicting none, though for electrons only narrowly without the gaps of over 5 eV, but those between two metals on one substrate didn't: they were 0.44 eV off against 0.38, though 70% of those measured at 0.2 eV or more had the right sign. The works were compared with those of 62 pairs, mostly from liquid drops on ceramics or glass and then raised by 28% (the median by which the solid metals' calculated surface energies exceed their liquids' measured surface tensions), and were 0.76 J/m² too high on average, most of all on nitrides, SiC and diamond, and their differences were worse than predicting none (1.04 against 0.54 J/m²). The dipole is unchecked. Where two metals' barriers were calculated to differ by 0.65 eV or more, the measured difference was typically a third of that, so a ranking of metals is the calculation's, and may not hold in real contacts. The 25 electron barriers that were calculated at 0.6 eV or less, with 1.5 eV or more for holes, were 0.5 eV too low on average. About a fifth of the library was added after this comparison: most of its magnets, ordered alloys and semimetals, every crystal of over 24 atoms, and those with Pr, Nd or a noble gas. Eleven electron barriers with those metals, seven of them Cr's, were then 0.77 eV off, or 0.43 without Cr on BN, which was 2.2 eV too low. Three more were stopped unfinished.", "properties": {"electron barrier": {"bar": "missed, with an error in a change of substrate of 0.63 eV, against a bar of 0.40 and 1.31 for predicting no change", "least_change_taken_as_resolved": "0.65 eV"}, "hole barrier": {"bar": "missed, with an error in a change of substrate of 0.80 eV, against a bar of 0.40 and 1.71 for predicting no change", "least_change_taken_as_resolved": "0.8 eV"}}, "failed": {"a barrier's change between two metals on one substrate": "an error of 0.44 eV, against a bar of 0.40 and 0.38 for predicting no change", "work of separation": "an error in a change of 1.04 J/m², against a bar of 0.45 and 0.54 for predicting no change"}}, "known_limit": "Against measurements of liquid metals on crystals with a gap, this method's works of separation did worse than predicting no change. They are those of ideal, clean faces, and can be many times the measured ones, above all on diamond, SiC and nitrides.", "warnings": ["Nothing tests how far the two crystals would react in time, or whether this interface could be grown. Other faces, endings or oxygen contents can give very different values."], "caution": "Some of these results are doubtful; see the notes after them.", "substrate": {"formula": "BaTiO3", "space_group": "P4mm", "lattice_lengths_A": [3.976, 3.976, 4.038], "face": "(110)", "cells_in_the_ending": 1, "outer_planes_before_relaxing": "O, BaTiO at 1.4 Å, O₂ at 2.8 Å (the cut goes through a plane of O₂, and leaves it partly filled, with O)", "on_the_relaxed_bare_face": "each element's outermost atom lies at a depth of 0.0 Å for O, 1.0 Å for Ba and 1.2 Å for Ti", "hse06_gap_eV": 3.28, "r2scan_rvv10_gap_without_spin_orbit_coupling_eV": 2.21, "spin_orbit_coupling_included": true, "bare_ionisation_energy_eV": 6.91, "bare_electron_affinity_eV": 3.62}, "film": {"formula": "RhSi", "space_group": "P2_13", "lattice_lengths_A": [4.678, 4.678, 4.678], "face": "(110)", "cells_in_the_ending": 1, "outer_planes_before_relaxing": "Si, RhSi at 0.6 Å, Rh at 1.2 Å, Rh at 1.6 Å", "on_the_relaxed_bare_face": "each element's outermost atom lies at a depth of 0.0 Å for Si and 0.6 Å for Rh", "note": "The lattice lengths are the unstrained crystal's, and the bare levels the strained film's.", "bare_work_function_eV": 5.12}, "fit": "3 cells of RhSi(110) on 4 of BaTiO₃(110), with [1-11] along [001], in 90.8 Å² and 236 atoms; the film is strained by −0.3% and −1.8% in the plane and +1.2% along its normal", "values": {"electron_barrier_eV": 0.01, "hole_barrier_eV": 3.27, "work_of_separation_J_per_m2": 1.22, "shortest_distance_across_A": 1.66, "interface_dipole_eV": 1.48}, "standard_errors": {"electron_barrier_eV": 0.2, "hole_barrier_eV": 0.2, "interface_dipole_eV": 0.2}, "definitions": {"electron_barrier_eV": "The substrate's conduction edge less the Fermi level.", "hole_barrier_eV": "The Fermi level less the substrate's valence edge.", "work_of_separation_J_per_m2": "The energy to part the interface into two relaxed slabs, with the film still strained.", "shortest_distance_across_A": "The shortest distance between an atom of the substrate and one of the film.", "interface_dipole_eV": "How far joining raises the film's levels against the substrate's, from where a common vacuum level puts them.", "standard_errors": "Rough allowances for tied endings, a field in a slab, charge in r²SCAN's bands or a semimetal's gap on the k-mesh. They aren't statistical, and leave out the method's own error."}, "search": ["the learned potential PET-MAD, with D3's dispersion, relaxed 32 placings, and has a work of separation of 1.36 J/m² for this one", "BaTiO₃ ends, before relaxing and in one cell of its face, in O, BaTiO at 1.4 Å, O₂ at 2.8 Å (the cut goes through a plane of O₂, and leaves it partly filled, with O)", "RhSi ends, before relaxing and in one cell of its face, in Si, RhSi at 0.6 Å, Rh at 1.2 Å, Rh at 1.6 Å", "RhSi is chiral, and the search may have laid it in either hand"], "other_endings": [], "bonding": "shortest distance across 1.66 Å (Si–O, the film's atom first); contacts within 1.17 times their covalent radii and 0.7 Å of both atoms' shortest: Si–O 3.3 per nm² at 1.66–1.68 Å, Rh–O 1.1 per nm² at 2.36 Å, Si–Ba 3.3 per nm² at 3.16–3.77 Å, Rh–Ba 3.3 per nm² at 3.32–4.12 Å", "structure": {"cell_A": [[8.076, 0.0, 0.0], [0.0, 11.246, 0.0], [0.0, 0.0, 48.0]], "symbols": "O Ba Ti O O O Ba Ti O O O Ba Ti O O O Ba Ti O O O Ba Ti O O O Ba Ti O O O Ba Ti O O O Ba Ti O O O Ba Ti O O O Ba Ti O O O Ba Ti O O O Ba Ti O O O Ba Ti O O O Ba Ti O O O Ba Ti O O O Ba Ti O O O Ba Ti O O O Ba Ti O O O Ba Ti O O O Ba Ti O O O Ba Ti O O O Ba Ti O O O Ba Ti O O O Ba Ti O O O Ba Ti O O O Ba Ti O O O Ba Ti O O O Ba Ti O O Si Rh Si Rh Rh Rh Si Si Si Rh Si Rh Rh Rh Si Si Si Rh Si Rh Rh Rh Si Si Si Rh Si Rh Rh Rh Si Si Si Rh Si Rh Rh Rh Si Si Si Rh Si Rh Rh Rh Si Si Si Rh Si Rh Rh Rh Si Si Si Rh Si Rh Rh Rh Si Si Si Rh Si Rh Rh Rh Si Si Si Rh Si Rh Rh Rh Si Si Si Rh Si Rh Rh Rh Si Si Si Rh Si Rh Rh Rh Si Si", "substrate_atoms": 140, "positions_from_the_learned_potential_A": [[1.97, 1.4, 7.27], [8.07, 11.24, 8.29], [2.06, 2.59, 8.54], [3.96, 2.93, 8.46], [1.96, 4.35, 9.78], [1.98, 1.46, 9.94], [0.02, 2.79, 11.29], [2.1, 11.16, 11.25], [3.95, 11.24, 11.25], [1.97, 1.41, 12.67], [1.97, 4.22, 12.67], [0.01, 0.0, 14.08], [2.09, 2.81, 14.08], [3.95, 2.81, 14.08], [1.97, 4.22, 15.49], [1.97, 1.41, 15.49], [0.01, 2.81, 16.89], [2.09, 0.0, 16.89], [3.95, 0.0, 16.89], [1.97, 1.41, 18.3], [1.97, 4.22, 18.3], [0.01, 0.0, 19.7], [2.09, 2.81, 19.7], [3.95, 2.81, 19.7], [1.98, 4.22, 21.19], [1.98, 1.41, 21.14], [8.07, 2.83, 22.46], [2.13, 11.23, 22.49], [3.95, 0.03, 22.53], [1.96, 1.48, 23.89], [1.9, 4.35, 24.08], [0.04, 0.05, 25.28], [2.06, 2.77, 25.14], [3.87, 2.93, 25.28], [1.82, 1.59, 26.64], [1.97, 7.02, 7.27], [8.07, 5.62, 8.29], [2.06, 8.22, 8.54], [3.96, 8.55, 8.46], [1.96, 9.98, 9.78], [1.98, 7.08, 9.94], [0.02, 8.41, 11.29], [2.1, 5.54, 11.25], [3.95, 5.61, 11.25], [1.97, 7.03, 12.67], [1.97, 9.84, 12.67], [0.01, 5.62, 14.08], [2.09, 8.43, 14.08], [3.95, 8.43, 14.08], [1.97, 9.84, 15.49], [1.97, 7.03, 15.49], [0.01, 8.43, 16.89], [2.09, 5.62, 16.89], [3.95, 5.62, 16.89], [1.97, 7.03, 18.3], [1.97, 9.84, 18.3], [0.01, 5.62, 19.7], [2.09, 8.43, 19.7], [3.95, 8.43, 19.7], [1.98, 9.85, 21.18], [1.98, 7.03, 21.14], [0.02, 8.45, 22.49], [2.09, 5.62, 22.5], [3.94, 5.63, 22.57], [2.01, 7.13, 23.88], [1.99, 9.98, 24.06], [8.03, 5.67, 25.61], [2.08, 8.38, 25.18], [3.9, 8.61, 25.36], [2.04, 6.88, 26.51], [6.01, 1.4, 7.27], [4.04, 11.24, 8.29], [6.1, 2.59, 8.54], [8.0, 2.93, 8.46], [5.99, 4.35, 9.78], [6.02, 1.46, 9.94], [4.05, 2.79, 11.29], [6.14, 11.16, 11.25], [7.98, 11.24, 11.25], [6.01, 1.41, 12.67], [6.01, 4.22, 12.67], [4.05, 0.0, 14.08], [6.13, 2.81, 14.08], [7.99, 2.81, 14.08], [6.01, 4.22, 15.49], [6.01, 1.41, 15.49], [4.05, 2.81, 16.89], [6.13, 0.0, 16.89], [7.99, 0.0, 16.89], [6.01, 1.41, 18.3], [6.01, 4.22, 18.3], [4.05, 0.0, 19.7], [6.13, 2.81, 19.7], [7.99, 2.81, 19.7], [6.02, 4.24, 21.17], [6.01, 1.44, 21.17], [4.06, 2.82, 22.48], [6.09, 11.19, 22.54], [7.96, 0.02, 22.57], [5.97, 1.42, 24.07], [5.98, 4.31, 24.05], [4.06, 0.07, 25.93], [6.12, 2.83, 25.17], [7.93, 2.92, 25.31], [5.71, 2.25, 27.0], [6.01, 7.02, 7.27], [4.04, 5.62, 8.29], [6.1, 8.22, 8.54], [8.0, 8.55, 8.46], [5.99, 9.98, 9.78], [6.02, 7.08, 9.94], [4.05, 8.41, 11.29], [6.14, 5.54, 11.25], [7.98, 5.61, 11.25], [6.01, 7.03, 12.67], [6.01, 9.84, 12.67], [4.05, 5.62, 14.08], [6.13, 8.43, 14.08], [7.99, 8.43, 14.08], [6.01, 9.84, 15.49], [6.01, 7.03, 15.49], [4.05, 8.43, 16.89], [6.13, 5.62, 16.89], [7.99, 5.62, 16.89], [6.01, 7.03, 18.3], [6.01, 9.84, 18.3], [4.05, 5.62, 19.7], [6.13, 8.43, 19.7], [7.99, 8.43, 19.7], [6.02, 9.85, 21.19], [6.02, 7.04, 21.14], [4.06, 8.46, 22.52], [6.14, 5.65, 22.48], [7.98, 5.65, 22.57], [6.01, 7.08, 23.9], [5.96, 10.0, 24.07], [4.11, 5.7, 25.47], [6.18, 8.33, 25.25], [8.07, 8.53, 25.26], [6.01, 7.27, 26.61], [7.57, 7.57, 40.73], [3.05, 1.58, 40.2], [2.17, 10.61, 40.14], [3.07, 8.48, 39.51], [0.36, 9.32, 39.32], [4.17, 10.86, 38.48], [1.28, 7.1, 38.76], [2.24, 1.11, 37.97], [2.21, 9.53, 37.55], [0.38, 11.0, 36.92], [7.62, 8.71, 36.92], [0.38, 6.49, 36.25], [3.06, 11.17, 35.89], [1.44, 8.94, 35.27], [3.94, 8.93, 35.26], [7.63, 10.45, 34.66], [7.63, 7.65, 34.22], [3.08, 1.64, 33.6], [2.25, 10.57, 33.6], [3.09, 8.38, 32.99], [0.39, 9.31, 32.64], [4.16, 10.82, 31.95], [1.23, 7.07, 31.95], [2.23, 1.12, 31.34], [2.2, 9.56, 30.94], [0.29, 10.96, 30.43], [7.55, 8.65, 30.13], [0.36, 6.5, 29.57], [2.92, 0.01, 29.37], [1.47, 8.98, 28.7], [3.85, 9.06, 28.75], [7.66, 10.38, 28.24], [2.18, 3.82, 40.73], [5.74, 9.08, 40.2], [4.86, 6.87, 40.14], [5.76, 4.73, 39.51], [3.05, 5.57, 39.32], [6.86, 7.11, 38.48], [3.97, 3.35, 38.76], [4.93, 8.61, 37.97], [4.9, 5.78, 37.55], [3.07, 7.25, 36.92], [2.24, 4.97, 36.92], [3.07, 2.74, 36.25], [5.75, 7.42, 35.89], [4.13, 5.19, 35.27], [6.63, 5.18, 35.26], [2.24, 6.7, 34.66], [2.24, 3.9, 34.22], [5.77, 9.14, 33.6], [4.94, 6.82, 33.6], [5.78, 4.65, 32.95], [3.07, 5.57, 32.62], [6.84, 7.08, 31.93], [3.93, 3.32, 31.95], [4.95, 8.61, 31.31], [4.92, 5.84, 30.93], [3.03, 7.29, 30.39], [2.14, 4.91, 30.14], [3.05, 2.77, 29.54], [5.65, 7.49, 29.28], [4.09, 5.24, 28.75], [6.56, 5.22, 28.76], [2.23, 6.72, 28.15], [4.88, 0.07, 40.73], [0.36, 5.33, 40.2], [7.56, 3.12, 40.14], [0.38, 0.98, 39.51], [5.74, 1.83, 39.32], [1.47, 3.36, 38.48], [6.66, 10.84, 38.76], [7.62, 4.86, 37.97], [7.59, 2.03, 37.55], [5.76, 3.5, 36.92], [4.93, 1.22, 36.92], [5.76, 10.24, 36.25], [0.37, 3.67, 35.89], [6.82, 1.44, 35.27], [1.25, 1.43, 35.26], [4.94, 2.96, 34.66], [4.94, 0.15, 34.22], [0.39, 5.39, 33.6], [7.63, 3.07, 33.6], [0.39, 0.89, 32.99], [5.77, 1.83, 32.63], [1.47, 3.32, 31.94], [6.6, 10.83, 31.98], [7.64, 4.84, 31.32], [7.64, 2.02, 30.88], [5.72, 3.45, 30.34], [4.87, 1.17, 30.13], [5.7, 10.28, 29.55], [0.27, 3.7, 29.31], [7.1, 1.36, 28.65], [1.41, 1.59, 28.27], [4.87, 3.13, 28.15]], "relaxed_positions_A": [[1.97, 1.4, 7.27], [8.07, 11.24, 8.29], [2.06, 2.59, 8.54], [3.96, 2.93, 8.46], [1.96, 4.35, 9.78], [1.98, 1.46, 9.94], [0.02, 2.79, 11.29], [2.1, 11.16, 11.25], [3.95, 11.24, 11.25], [1.97, 1.41, 12.67], [1.97, 4.22, 12.67], [0.01, 0.0, 14.08], [2.09, 2.81, 14.08], [3.95, 2.81, 14.08], [1.97, 4.22, 15.49], [1.97, 1.41, 15.49], [0.01, 2.81, 16.89], [2.09, 0.0, 16.89], [3.95, 0.0, 16.89], [1.97, 1.41, 18.3], [1.97, 4.22, 18.3], [0.01, 0.0, 19.7], [2.09, 2.81, 19.7], [3.95, 2.81, 19.7], [1.97, 4.22, 21.18], [1.97, 1.41, 21.13], [8.07, 2.84, 22.47], [2.12, 11.24, 22.49], [3.96, 0.04, 22.54], [1.96, 1.5, 23.89], [1.89, 4.36, 24.08], [0.02, 0.06, 25.26], [2.05, 2.78, 25.15], [3.87, 2.93, 25.27], [1.81, 1.56, 26.64], [1.97, 7.02, 7.27], [8.07, 5.62, 8.29], [2.06, 8.22, 8.54], [3.96, 8.55, 8.46], [1.96, 9.98, 9.78], [1.98, 7.08, 9.94], [0.02, 8.41, 11.29], [2.1, 5.54, 11.25], [3.95, 5.61, 11.25], [1.97, 7.03, 12.67], [1.97, 9.84, 12.67], [0.01, 5.62, 14.08], [2.09, 8.43, 14.08], [3.95, 8.43, 14.08], [1.97, 9.84, 15.49], [1.97, 7.03, 15.49], [0.01, 8.43, 16.89], [2.09, 5.62, 16.89], [3.95, 5.62, 16.89], [1.97, 7.03, 18.3], [1.97, 9.84, 18.3], [0.01, 5.62, 19.7], [2.09, 8.43, 19.7], [3.95, 8.43, 19.7], [1.99, 9.85, 21.18], [1.97, 7.03, 21.13], [0.02, 8.46, 22.49], [2.09, 5.63, 22.5], [3.94, 5.63, 22.56], [2.0, 7.14, 23.88], [1.98, 9.99, 24.07], [8.01, 5.69, 25.57], [2.07, 8.38, 25.19], [3.89, 8.6, 25.34], [2.02, 6.86, 26.51], [6.01, 1.4, 7.27], [4.04, 11.24, 8.29], [6.1, 2.59, 8.54], [8.0, 2.93, 8.46], [5.99, 4.35, 9.78], [6.02, 1.46, 9.94], [4.05, 2.79, 11.29], [6.14, 11.16, 11.25], [7.98, 11.24, 11.25], [6.01, 1.41, 12.67], [6.01, 4.22, 12.67], [4.05, 0.0, 14.08], [6.13, 2.81, 14.08], [7.99, 2.81, 14.08], [6.01, 4.22, 15.49], [6.01, 1.41, 15.49], [4.05, 2.81, 16.89], [6.13, 0.0, 16.89], [7.99, 0.0, 16.89], [6.01, 1.41, 18.3], [6.01, 4.22, 18.3], [4.05, 0.0, 19.7], [6.13, 2.81, 19.7], [7.99, 2.81, 19.7], [6.02, 4.23, 21.16], [6.0, 1.44, 21.17], [4.05, 2.83, 22.49], [6.09, 11.21, 22.52], [7.97, 0.04, 22.56], [5.97, 1.44, 24.07], [5.97, 4.31, 24.05], [4.04, 0.07, 25.76], [6.11, 2.84, 25.18], [7.93, 2.93, 25.32], [5.71, 2.24, 27.01], [6.01, 7.02, 7.27], [4.04, 5.62, 8.29], [6.1, 8.22, 8.54], [8.0, 8.55, 8.46], [5.99, 9.98, 9.78], [6.02, 7.08, 9.94], [4.05, 8.41, 11.29], [6.14, 5.54, 11.25], [7.98, 5.61, 11.25], [6.01, 7.03, 12.67], [6.01, 9.84, 12.67], [4.05, 5.62, 14.08], [6.13, 8.43, 14.08], [7.99, 8.43, 14.08], [6.01, 9.84, 15.49], [6.01, 7.03, 15.49], [4.05, 8.43, 16.89], [6.13, 5.62, 16.89], [7.99, 5.62, 16.89], [6.01, 7.03, 18.3], [6.01, 9.84, 18.3], [4.05, 5.62, 19.7], [6.13, 8.43, 19.7], [7.99, 8.43, 19.7], [6.01, 9.85, 21.18], [6.01, 7.03, 21.13], [4.05, 8.47, 22.52], [6.13, 5.65, 22.47], [7.98, 5.66, 22.56], [6.0, 7.1, 23.88], [5.95, 10.02, 24.07], [4.1, 5.73, 25.45], [6.16, 8.34, 25.24], [8.05, 8.52, 25.22], [6.0, 7.26, 26.58], [7.57, 7.55, 40.77], [3.05, 1.56, 40.24], [2.18, 10.6, 40.18], [3.07, 8.46, 39.56], [0.36, 9.31, 39.36], [4.17, 10.84, 38.53], [1.28, 7.08, 38.8], [2.24, 1.1, 38.01], [2.21, 9.51, 37.59], [0.38, 10.98, 36.96], [7.63, 8.7, 36.96], [0.38, 6.48, 36.3], [3.07, 11.16, 35.93], [1.44, 8.92, 35.31], [3.94, 8.91, 35.31], [7.63, 10.44, 34.7], [7.63, 7.63, 34.26], [3.08, 1.63, 33.65], [2.25, 10.55, 33.65], [3.1, 8.36, 33.01], [0.39, 9.3, 32.66], [4.14, 10.79, 31.98], [1.23, 7.07, 32.0], [2.25, 1.1, 31.36], [2.22, 9.53, 30.96], [0.3, 10.94, 30.43], [7.55, 8.62, 30.17], [0.34, 6.48, 29.59], [2.94, -0.01, 29.38], [1.47, 8.95, 28.75], [3.85, 9.04, 28.77], [7.66, 10.31, 28.24], [2.19, 3.8, 40.77], [5.75, 9.06, 40.24], [4.87, 6.85, 40.18], [5.76, 4.71, 39.56], [3.05, 5.56, 39.36], [6.86, 7.1, 38.53], [3.98, 3.33, 38.8], [4.94, 8.59, 38.01], [4.91, 5.76, 37.59], [3.07, 7.23, 36.96], [2.24, 4.95, 36.96], [3.08, 2.73, 36.3], [5.76, 7.41, 35.93], [4.13, 5.17, 35.31], [6.64, 5.17, 35.31], [2.25, 6.69, 34.7], [2.25, 3.88, 34.26], [5.78, 9.13, 33.65], [4.94, 6.8, 33.65], [5.79, 4.62, 32.98], [3.08, 5.56, 32.65], [6.85, 7.07, 31.96], [3.93, 3.32, 31.99], [4.95, 8.58, 31.35], [4.94, 5.79, 30.94], [3.02, 7.22, 30.41], [2.14, 4.89, 30.18], [3.03, 2.76, 29.54], [5.6, 7.48, 29.31], [4.06, 5.23, 28.73], [6.55, 5.2, 28.76], [2.24, 6.75, 28.15], [4.88, 0.05, 40.77], [0.36, 5.31, 40.24], [7.56, 3.1, 40.18], [0.38, 0.96, 39.56], [5.74, 1.81, 39.36], [1.48, 3.35, 38.53], [6.67, 10.83, 38.8], [7.63, 4.84, 38.01], [7.6, 2.01, 37.59], [5.76, 3.48, 36.96], [4.93, 1.2, 36.96], [5.77, 10.23, 36.3], [0.37, 3.66, 35.93], [6.82, 1.42, 35.31], [1.25, 1.42, 35.31], [4.94, 2.94, 34.7], [4.94, 0.14, 34.26], [0.39, 5.38, 33.65], [7.63, 3.06, 33.65], [0.39, 0.87, 33.02], [5.77, 1.82, 32.64], [1.47, 3.31, 31.96], [6.61, 10.82, 32.01], [7.64, 4.83, 31.34], [7.63, 2.0, 30.91], [5.71, 3.42, 30.32], [4.88, 1.15, 30.19], [5.71, 10.27, 29.61], [0.25, 3.68, 29.35], [7.13, 1.33, 28.65], [1.42, 1.55, 28.27], [4.82, 3.12, 28.13]], "largest_force_eV_per_A": 0.042}, "notes_on_the_results": {"warnings": ["BaTiO₃'s bare levels, and so the dipole, are those of its partly filled plane, and may be far from a real surface's. So may the line-up, where the crystals hardly bond.", "The Fermi level has reached r²SCAN's own conduction band, whose carriers hold it back, so the barriers are less sure. The edges are read just behind the relaxed atoms."]}, "run_times": ["structure search with the learned potential PET-MAD and D3 (236 atoms): 639 s on 16 vCPUs (AMD EPYC).", "r²SCAN+rVV10 potentials and edges of a bulk crystal in our DFT code (5 atoms): 7 s on 16 vCPUs (Intel Xeon).", "HSE06 band edges of a bulk crystal in our DFT code (5 atoms): 14 s on 16 vCPUs (Intel Xeon).", "r²SCAN+rVV10 relaxation of a slab in our DFT code, 3 runs (96 to 236 atoms): 132 to 800 s each on 16 vCPUs (Intel Xeon).", "r²SCAN+rVV10 single point of a slab in our DFT code (236 atoms): 559 s on 60 vCPUs (Intel Xeon).", "r²SCAN+rVV10 single point of a slab in our DFT code, 2 runs (96 to 140 atoms): 164 to 266 s each on 16 vCPUs (Intel Xeon)."]}